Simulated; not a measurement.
{"material": "Fm-3m ZrO₂(111) on P6₃mc ZnO(10-10)", "family": "junctions of semiconductors and insulators", "design": {"substrate": "ZnO", "film": "ZrO2 Fm-3m", "fit": 1}, "method": "One abrupt interface between two stoichiometric slabs in vacuum, at 0 K, with the film strained to the substrate. Each crystal was relaxed beforehand in r²SCAN+rVV10 in VASP. The learned potential PET-MAD ranked its faces and endings, and with D3 chose the arrangement, and but for a ferromagnet set the film's thinning and inner displacements and each slab's far face, which DFT holds as they are. r²SCAN+rVV10 in our DFT code (PAW, 480 eV, dipole correction) relaxed up to 6 Å on each side of the interface, and the same atoms of each slab alone, for up to three pairs of endings. The values are those of the pair with the highest work of separation less what its two cuts cost in the potential. Band edges are those of the unstrained bulk crystals in HSE06, plus any spin–orbit shift from r²SCAN in VASP, lined up by the atoms' potentials in each slab's middle, and followed to the interface along any field there.", "check_against_measurements": {"summary": "The valence offsets were compared with published measurements on 103 pairs, whatever face was measured, and the conduction offsets on 40, many of them derived from measured gaps. They were 0.91 and 0.93 eV off (root mean square). Half of the valence offsets were within 0.38 eV, but 19 missed by over 1 eV, and the worst by 3.9 eV. Sorted afterwards, those with a face that is said to be made neutral by a partly filled plane, or with a warning of a field, did no better than predicting no change, and those with a gap of over 6 eV were about 1.2 eV off. The work and the dipole are unchecked. About a fifth of the library was added after this comparison: most of its magnets, ordered alloys and semimetals, every crystal of over 24 atoms, and those with Pr, Nd or a noble gas.", "properties": {"valence offset": {"bar": "missed, with a mean error in a change of 0.92 eV, against a bar of 0.35 and 1.76 for predicting no change", "least_change_taken_as_resolved": "0.95 eV"}, "conduction offset": {"bar": "missed, with a mean error in a change of 0.70 eV, against a bar of 0.35 and 1.42 for predicting no change", "least_change_taken_as_resolved": "0.95 eV"}}}, "known_limit": "Our DFT code often warns that a k-mesh, which is shifted off Γ, lacks the crystal's symmetry. For 107 bulk crystals with that warning, the HSE06 gaps were within 0.1 eV of VASP's. Its effect on the slabs is untested.", "warnings": ["Nothing tests whether the two crystals would react, or whether this interface could be grown. Other faces, endings or oxygen contents can give very different values."], "substrate": {"formula": "ZnO", "space_group": "P6_3mc", "lattice_lengths_A": [3.232, 3.232, 5.202], "face": "(10-10)", "cells_in_the_ending": 1, "outer_planes_before_relaxing": "ZnO, ZnO at 0.9 Å, ZnO at 2.8 Å", "hse06_gap_eV": 2.52, "spin_orbit_coupling_included": true, "bare_ionisation_energy_eV": 7.08, "bare_electron_affinity_eV": 4.55}, "film": {"formula": "ZrO2", "space_group": "Fm-3m", "lattice_lengths_A": [5.081, 5.081, 5.081], "face": "(111)", "cells_in_the_ending": 1, "outer_planes_before_relaxing": "O, Zr at 0.7 Å, O at 1.5 Å, O at 2.9 Å", "hse06_gap_eV": 5.0, "spin_orbit_coupling_included": true, "bare_ionisation_energy_eV": 7.95, "bare_electron_affinity_eV": 2.96}, "fit": "3 cells of ZrO₂(111) on 2 of ZnO(10-10), with [11-2] along [1-21-3], in 33.6 Å² and 127 atoms; the film is strained by +3.9% and −3.5% in the plane and +0.1% along its normal", "values": {"valence_offset_eV": -0.47, "conduction_offset_eV": 2.0, "work_of_separation_J_per_m2": 1.33, "shortest_distance_across_A": 1.96, "interface_dipole_eV": 0.41, "alignment": "straddling (type I), with the lower conduction edge in ZnO and the higher valence edge in ZnO"}, "standard_errors": {}, "definitions": {"valence_offset_eV": "The film's valence edge less the substrate's.", "conduction_offset_eV": "The film's conduction edge less the substrate's.", "work_of_separation_J_per_m2": "The energy to part the interface into two relaxed slabs, with the film still strained.", "shortest_distance_across_A": "The shortest distance between an atom of the substrate and one of the film.", "interface_dipole_eV": "How far joining raises the film's levels against the substrate's, from where a common vacuum level puts them."}, "search": ["the learned potential PET-MAD, with D3's dispersion, relaxed 32 placings, and has a work of separation of 1.35 J/m² for this one", "ZnO ends, before relaxing and in one cell of its face, in ZnO, ZnO at 0.9 Å, ZnO at 2.8 Å", "ZrO₂ ends, before relaxing and in one cell of its face, in O, Zr at 0.7 Å, O at 1.5 Å, O at 2.9 Å"], "other_endings": [], "bonding": "shortest distance across 1.96 Å (O–Zn, the film's atom first); contacts within 1.17 times their covalent radii and 0.7 Å of both atoms' shortest: O–Zn 5.9 per nm² at 1.96–2.06 Å, Zr–O 5.9 per nm² at 2.26–2.51 Å", "structure": {"cell_A": [[3.232, 5.202, 0.0], [-3.232, 5.202, 0.0], [0.0, 0.0, 56.0]], "symbols": "Zn O Zn O Zn O Zn O Zn O Zn O Zn O Zn O Zn O Zn O Zn O Zn O Zn O Zn O Zn O Zn O Zn O Zn O Zn O Zn O Zn O Zn O Zn O Zn O Zn O Zn O Zn O Zn O Zn O Zn O Zn O Zn O O Zr O O Zr O O Zr O O Zr O O Zr O O Zr O O Zr O O Zr O O Zr O O Zr O O Zr O O Zr O O Zr O O Zr O O Zr O O Zr O O Zr O O Zr O O Zr O O Zr O O Zr O", "substrate_atoms": 64, "positions_from_the_learned_potential_A": [[-1.62, 5.03, 7.61], [1.61, 3.22, 7.29], [-0.0, 7.81, 8.09], [-0.01, 5.85, 8.21], [-0.0, 5.19, 10.12], [-0.0, 8.44, 10.04], [1.62, 2.62, 10.96], [-1.62, 5.85, 10.99], [-1.62, 5.2, 12.85], [1.62, 3.23, 12.85], [-0.0, 7.8, 13.78], [-0.0, 5.83, 13.78], [-0.0, 5.2, 15.65], [-0.0, 8.43, 15.65], [1.62, 2.6, 16.58], [-1.62, 5.83, 16.58], [-1.62, 5.2, 18.44], [1.62, 3.23, 18.44], [-0.0, 7.8, 19.38], [-0.0, 5.83, 19.38], [-0.0, 5.2, 21.24], [-0.0, 8.43, 21.24], [1.62, 2.6, 22.18], [-1.62, 5.83, 22.18], [-1.6, 5.23, 24.07], [1.59, 3.27, 24.0], [-0.01, 2.62, 24.9], [0.01, 0.65, 25.01], [0.19, 5.27, 26.95], [-0.25, 8.46, 26.76], [-1.78, 7.52, 27.59], [-1.56, 5.59, 27.78], [1.61, 5.03, 7.61], [-1.62, 3.22, 7.29], [-0.0, 2.61, 8.09], [-0.01, 0.64, 8.21], [-0.0, 10.4, 10.12], [-0.0, 3.23, 10.04], [-1.62, 2.62, 10.96], [1.61, 5.85, 10.99], [1.62, 5.2, 12.85], [-1.62, 3.23, 12.85], [-0.0, 2.6, 13.78], [-0.0, 0.63, 13.78], [-0.0, 0.0, 15.65], [-0.0, 3.23, 15.65], [-1.62, 2.6, 16.58], [1.62, 5.83, 16.58], [1.62, 5.2, 18.44], [-1.62, 3.23, 18.44], [-0.0, 2.6, 19.38], [-0.0, 0.63, 19.38], [-0.0, 0.0, 21.24], [-0.0, 3.23, 21.24], [-1.62, 2.6, 22.18], [1.62, 5.83, 22.18], [1.62, 5.24, 24.06], [-1.65, 3.25, 24.03], [-0.05, 7.81, 24.91], [0.02, 5.85, 25.02], [3.13, 5.23, 26.9], [0.04, 3.32, 26.73], [-1.69, 2.87, 27.44], [1.7, 6.15, 27.82], [2.22, 5.16, 48.71], [1.41, 6.89, 47.87], [0.16, 5.16, 47.14], [1.35, 6.89, 45.72], [0.26, 5.15, 44.98], [2.43, 5.16, 44.24], [0.36, 5.16, 42.78], [2.5, 5.16, 42.05], [1.41, 6.89, 41.31], [2.52, 5.16, 39.84], [1.43, 6.89, 39.11], [0.33, 5.16, 38.37], [1.44, 6.89, 36.91], [0.35, 5.16, 36.17], [2.49, 5.16, 35.44], [0.28, 5.15, 34.03], [2.78, 5.2, 33.14], [1.46, 6.65, 32.44], [2.76, 5.08, 30.83], [1.55, 6.83, 30.22], [0.39, 5.09, 29.75], [-1.02, 6.89, 48.71], [1.41, 3.42, 47.87], [0.16, 1.69, 47.14], [1.35, 3.42, 45.72], [0.26, 1.69, 44.98], [-0.8, 6.89, 44.24], [0.36, 1.69, 42.78], [-0.73, 6.89, 42.05], [1.41, 3.42, 41.31], [-0.71, 6.89, 39.84], [1.43, 3.42, 39.11], [0.33, 1.69, 38.37], [1.44, 3.42, 36.91], [0.35, 1.69, 36.17], [-0.74, 6.89, 35.44], [0.41, 1.71, 33.96], [-0.55, 6.86, 33.19], [1.55, 3.5, 32.62], [-0.48, 7.14, 30.94], [1.33, 3.47, 30.59], [0.59, 1.91, 29.46], [-1.02, 3.42, 48.71], [-1.82, 5.15, 47.87], [0.16, 8.62, 47.14], [-1.88, 5.16, 45.72], [0.26, 8.62, 44.98], [-0.8, 3.42, 44.24], [0.36, 8.63, 42.78], [-0.73, 3.42, 42.05], [-1.82, 5.16, 41.31], [-0.71, 3.42, 39.84], [-1.81, 5.16, 39.11], [0.33, 8.63, 38.37], [-1.79, 5.16, 36.91], [0.35, 8.62, 36.17], [-0.74, 3.42, 35.44], [0.53, 8.62, 33.91], [-0.65, 3.45, 33.31], [-1.71, 5.28, 32.35], [-0.6, 3.25, 31.25], [-1.66, 5.25, 30.01], [1.06, 8.6, 29.27]], "relaxed_positions_A": [[-1.62, 5.03, 7.61], [1.61, 3.22, 7.29], [-0.0, 7.81, 8.09], [-0.01, 5.85, 8.21], [-0.0, 5.19, 10.12], [-0.0, 8.44, 10.04], [1.62, 2.62, 10.96], [-1.62, 5.85, 10.99], [-1.62, 5.2, 12.85], [1.62, 3.23, 12.85], [0.0, 7.8, 13.78], [0.0, 5.83, 13.78], [0.0, 5.2, 15.65], [0.0, 8.43, 15.65], [1.62, 2.6, 16.58], [-1.62, 5.83, 16.58], [-1.62, 5.2, 18.44], [1.62, 3.23, 18.44], [0.0, 7.8, 19.38], [0.0, 5.83, 19.38], [0.0, 5.2, 21.24], [0.0, 8.43, 21.24], [1.62, 2.6, 22.18], [-1.62, 5.83, 22.18], [-1.6, 5.23, 24.07], [1.59, 3.27, 24.0], [-0.01, 2.62, 24.9], [0.01, 0.65, 25.0], [0.19, 5.27, 26.95], [-0.26, 8.45, 26.77], [-1.77, 7.52, 27.58], [-1.57, 5.57, 27.77], [1.61, 5.03, 7.61], [-1.62, 3.22, 7.29], [-0.0, 2.61, 8.09], [-0.01, 0.64, 8.21], [-0.0, 10.4, 10.12], [-0.0, 3.23, 10.04], [-1.62, 2.62, 10.96], [1.61, 5.85, 10.99], [1.62, 5.2, 12.85], [-1.62, 3.23, 12.85], [0.0, 2.6, 13.78], [0.0, 0.63, 13.78], [0.0, 0.0, 15.65], [0.0, 3.23, 15.65], [-1.62, 2.6, 16.58], [1.62, 5.83, 16.58], [1.62, 5.2, 18.44], [-1.62, 3.23, 18.44], [0.0, 2.6, 19.38], [0.0, 0.63, 19.38], [0.0, 0.0, 21.24], [0.0, 3.23, 21.24], [-1.62, 2.6, 22.18], [1.62, 5.83, 22.18], [1.62, 5.24, 24.05], [-1.65, 3.25, 24.04], [-0.05, 7.81, 24.92], [0.01, 5.85, 25.01], [3.12, 5.23, 26.9], [0.04, 3.31, 26.73], [-1.69, 2.88, 27.45], [1.69, 6.15, 27.83], [2.22, 5.15, 48.72], [1.42, 6.88, 47.88], [0.17, 5.15, 47.14], [1.36, 6.88, 45.72], [0.26, 5.15, 44.98], [2.44, 5.15, 44.25], [0.37, 5.15, 42.79], [2.51, 5.15, 42.05], [1.42, 6.88, 41.32], [2.53, 5.15, 39.85], [1.43, 6.88, 39.12], [0.34, 5.15, 38.38], [1.45, 6.88, 36.92], [0.36, 5.15, 36.18], [2.5, 5.15, 35.44], [0.3, 5.14, 34.04], [2.77, 5.19, 33.16], [1.45, 6.64, 32.46], [2.77, 5.1, 30.83], [1.54, 6.83, 30.24], [0.37, 5.09, 29.77], [-1.01, 6.88, 48.72], [1.42, 3.41, 47.88], [0.17, 1.68, 47.14], [1.36, 3.42, 45.72], [0.26, 1.68, 44.98], [-0.8, 6.88, 44.25], [0.37, 1.68, 42.79], [-0.72, 6.88, 42.05], [1.42, 3.42, 41.32], [-0.71, 6.88, 39.85], [1.43, 3.42, 39.12], [0.34, 1.68, 38.38], [1.45, 3.42, 36.92], [0.36, 1.68, 36.18], [-0.74, 6.88, 35.44], [0.43, 1.7, 33.96], [-0.56, 6.86, 33.2], [1.55, 3.51, 32.63], [-0.48, 7.14, 30.96], [1.35, 3.47, 30.59], [0.62, 1.93, 29.43], [-1.01, 3.42, 48.72], [-1.81, 5.15, 47.88], [0.17, 8.62, 47.14], [-1.87, 5.15, 45.72], [0.26, 8.62, 44.98], [-0.8, 3.42, 44.25], [0.37, 8.62, 42.79], [-0.72, 3.42, 42.05], [-1.81, 5.15, 41.32], [-0.71, 3.42, 39.85], [-1.8, 5.15, 39.12], [0.34, 8.62, 38.38], [-1.78, 5.15, 36.92], [0.36, 8.62, 36.18], [-0.74, 3.42, 35.44], [0.53, 8.62, 33.92], [-0.64, 3.45, 33.3], [-1.69, 5.25, 32.36], [-0.57, 3.2, 31.26], [-1.67, 5.27, 30.0], [1.06, 8.6, 29.28]], "largest_force_eV_per_A": 0.031}, "run_times": ["structure search with the learned potential PET-MAD and D3 (127 atoms): 311 s on 16 vCPUs (AMD EPYC).", "r²SCAN+rVV10 potentials and edges of a bulk crystal in our DFT code, 2 runs (3 to 4 atoms): 3 to 4 s each on 16 vCPUs (AMD EPYC).", "HSE06 band edges of a bulk crystal in our DFT code, 2 runs (3 to 4 atoms): 7 to 13 s each on 16 vCPUs (Intel Xeon).", "r²SCAN+rVV10 relaxation of a slab in our DFT code, 3 runs (63 to 127 atoms): 38 to 182 s each on 16 vCPUs (AMD EPYC).", "r²SCAN+rVV10 single point of a slab in our DFT code, 3 runs (63 to 127 atoms): 26 to 164 s each on 16 vCPUs (AMD EPYC)."]}